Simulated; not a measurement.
{"series": "The 180° wall on (100), with the tetragonal pattern reversed and the polar layers in register, moving so that the threefold oxygens pass through the cations' plane, into the next tetrahedron along c, with Y in place of a cation paired with a vacancy of O, with a charge of +1, at (0, 0, 0) and (0.25, −0.25, 0.25) of the non-polar parent's cell, in a supercell of 192 sites", "what_changes": "the crystal", "about": "These values are gathered from the members' own records, and the series may have further members that aren't given here. A pair of members is compared in the methods that have both. The methods disagree on it if two put it in opposite orders, each by more than any stated margin, and it's otherwise too close to tell if one is within that margin. Signs are counted likewise. A percentage is null where the mean size is within the margin. Agreement between methods doesn't show that they're right.", "quantities": [{"quantity": "the defect's binding energy to the wall, in eV", "methods_and_checks": ["Plane-wave PAW DFT at 0 K in the DFT code. The structures are r²SCAN+rVV10's, and the other methods are single points on those, scaled to their own lattices. No measured binding energy was found. In cells of 1.5 to 2.25 times the area, those of 54 cases in wurtzites changed on average by 7% of their mean size (one more took another form), three in PbTiO₃ by 27% and nine in HfO₂ by 23%."], "members": [{"member": "HfO₂", "note": "In 1 of the 11 states, which are marked below, an atom has entered the vacancy's cage of counter-ions or gone over halfway to its site, or lies over 1.8 Å off the clean wall's path. Their energies include that hop, so no binding, barrier or difference between the domains is given that would rest on them. In 1 of the 7 relaxed structures, which are marked below, a host atom lies over 1 Å from its place in the clean cell, so the defect has changed its form there. Any value that rests on them includes that change, which in so narrow a cell can take in a whole layer of oxygen. Such a layer can be half reversed, so the wall's stated distances are then only nominal, a lower form at one place may have been refused as another's, and one step's barrier isn't like for like with other defects'. At 1 of its places the flat wall was no minimum, and all or part of it moved with no barrier. At its lowest place the wall is partway through a step. Holding it there costs more for a larger area, so the binding depends on the defects' spacing.", "r²SCAN+rVV10": 1.364, "r²SCAN": 1.412, "PBEsol": 1.278, "LDA": 1.265, "HSE06": 1.472}, {"member": "Hf₀.₅Zr₀.₅O₂ (ordered, in planes that alternate along c)", "note": "In 1 of the 9 states, which are marked below, an atom has entered the vacancy's cage of counter-ions or gone over halfway to its site, or lies over 1.8 Å off the clean wall's path. Their energies include that hop, so no binding, barrier or difference between the domains is given that would rest on them. At 3 of its places the flat wall was no minimum, and all or part of it moved with no barrier.", "r²SCAN+rVV10": 1.267, "r²SCAN": 1.319, "PBEsol": 1.19, "LDA": 1.168, "HSE06": 1.388}, {"member": "ZrO₂", "note": "In 1 of the 11 states, which are marked below, an atom has entered the vacancy's cage of counter-ions or gone over halfway to its site, or lies over 1.8 Å off the clean wall's path. Their energies include that hop, so no binding, barrier or difference between the domains is given that would rest on them. In 1 of the 7 relaxed structures, which are marked below, a host atom lies over 1 Å from its place in the clean cell, so the defect has changed its form there. Any value that rests on them includes that change, which in so narrow a cell can take in a whole layer of oxygen. Such a layer can be half reversed, so the wall's stated distances are then only nominal, a lower form at one place may have been refused as another's, and one step's barrier isn't like for like with other defects'. At 1 of its places the flat wall was no minimum, and all or part of it moved with no barrier. At its lowest place the wall is partway through a step. Holding it there costs more for a larger area, so the binding depends on the defects' spacing.", "r²SCAN+rVV10": 1.254, "r²SCAN": 1.306, "PBEsol": 1.181, "LDA": 1.16, "HSE06": 1.395}], "agreement": {"margin": 0.02, "all methods": {"on_each_member's_sign": {"agree": 3, "disagree": 0}, "on_each_pair's_order": {"agree": 2, "disagree": 0, "too_close_to_tell": 1}}, "r²SCAN against r²SCAN+rVV10": {"on_each_member's_sign": {"agree": 3, "disagree": 0}, "on_each_pair's_order": {"agree": 2, "disagree": 0, "too_close_to_tell": 1}, "mean_difference": 0.0507, "mean_absolute_difference_as_percent_of_the_mean_size": 3.9, "mean_absolute_difference_in_changes_between_members_as_percent_of_their_mean_size": 3.6}, "PBEsol against r²SCAN+rVV10": {"on_each_member's_sign": {"agree": 3, "disagree": 0}, "on_each_pair's_order": {"agree": 2, "disagree": 0, "too_close_to_tell": 1}, "mean_difference": -0.0787, "mean_absolute_difference_as_percent_of_the_mean_size": 6.1, "mean_absolute_difference_in_changes_between_members_as_percent_of_their_mean_size": 11.8}, "LDA against r²SCAN+rVV10": {"on_each_member's_sign": {"agree": 3, "disagree": 0}, "on_each_pair's_order": {"agree": 2, "disagree": 0, "too_close_to_tell": 1}, "mean_difference": -0.0973, "mean_absolute_difference_as_percent_of_the_mean_size": 7.5, "mean_absolute_difference_in_changes_between_members_as_percent_of_their_mean_size": 4.5}, "HSE06 against r²SCAN+rVV10": {"on_each_member's_sign": {"agree": 3, "disagree": 0}, "on_each_pair's_order": {"agree": 2, "disagree": 0, "too_close_to_tell": 1}, "mean_difference": 0.123, "mean_absolute_difference_as_percent_of_the_mean_size": 9.5, "mean_absolute_difference_in_changes_between_members_as_percent_of_their_mean_size": 30.0}}}]}